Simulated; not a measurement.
{"formula": "CsRb2At3", "space_group": "P-3m1", "property": "Bader charges", "method": {"name": "r²SCAN+rVV10, with Bader's analysis of the density", "program": "our DFT code", "known_error": "In our tests on over 100 crystals, our DFT code's and VASP's mean charges of an element differed by 0.01 e in the median, and by about 0.3 e at most, in perchlorates, where our DFT code's match a calculation with all the electrons."}, "notes": ["A Bader charge is not an oxidation state: in a salt it's usually smaller, and in an alloy it also counts how the atoms share the space.", "Our own script averages the atoms' charges, and gives any maximum of the density on a bond between two like atoms of a non-metal or metalloid to those atoms.", "The values leave out spin–orbit coupling.", "The remaining notes are on the crystal's structure and ground state.", "Nearly all the compounds of At from which the hull is built are copies of like elements' compounds, so a missing competing phase is likelier than usual.", "Spin–orbit coupling, left out unless a result names it, is strong in At. In our r²SCAN tests it raised four astatides' formation energies by 0.2 eV per At atom, lowered KAtF₄'s by as much, and narrowed the astatides' gaps by up to 0.9 eV.", "The gap in r²SCAN+rVV10 is typically 20 to 30% too narrow, by our tests.", "With spin–orbit coupling a gap in r²SCAN+rVV10 is usually too narrow, so it needn't be nearer the real one than the gap without."], "structure": {"cell": {"a": 5.36, "c": 13.176}, "sites": [["Cs", "1a", 0, 0, 0], ["Rb", "2d", "1/3", "2/3", 0.3397], ["At", "1b", 0, 0, 0.5], ["At", "2d", "1/3", "2/3", 0.8204]], "relaxed_in": "r²SCAN+rVV10", "starting_structure": "a guess, made by putting other elements into another crystal's structure, with its cell estimated from like compounds, by learned potentials and a fit to DFT's volumes"}, "values": {"mean_charges_e": {"Cs": 0.79, "Rb": 0.81, "At": -0.8}, "mean_basin_volumes_Å3": {"Cs": 42.8, "Rb": 31.6, "At": 71.0}}, "ground_state": {"method": "r²SCAN+rVV10", "program": "our DFT code", "energy_above_hull_meV_per_atom": 16, "magnetic_order": "none"}, "notes_on_the_results": {"notes": ["The basins leave out 3% of the cell, where the density is under 0.001 electrons per bohr³."]}, "run_times": {"this_property": ["Our DFT code, r²SCAN+rVV10 single point with Bader charges (6 atoms, 144 k-points): 30 s on 4 vCPUs (Intel Xeon)."]}}